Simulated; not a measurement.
{"property": "binding of a point defect to a dislocation", "host": "Nb", "host_structure": "bcc", "dislocation": "1/2⟨111⟩ screw dislocation", "burgers_vector": "1/2⟨111⟩, 2.83 Å long", "line": "⟨111⟩", "defect": "In in place of Nb", "series": ["Substitutes for Nb, and its vacancy, at the 1/2⟨111⟩ screw dislocation in Nb, by defect", "In in place of Nb at the dislocations of Nb, by dislocation", "Substitutional In at the 1/2⟨111⟩ screw dislocation in bcc elements, by host"], "definition": "The defect's energy in the perfect crystal less that at its best place found at the core, each over the same cell without it, so that a positive value means attraction. The defect is defined by the atoms added and removed, and may take any shape.", "cell": "A periodic cell of 405 atoms, 8.5 Å long along the line, has two straight dislocations of opposite sign. Each lies 20 Å from the nearest other, and the cell was strained to cancel its mean normal stresses across the line, which leaves shear stresses of up to 0.1 GPa. One dislocation takes the defect.", "method": "Plane-wave PAW DFT in our DFT code, at 0 K, with no vibrations or spin–orbit coupling. Every run has a cutoff of 330 eV (the middle of its fade, and below the program's default for many elements) and Gaussian smearing of 0.25 eV. PBEsol relaxed the structures, at its own lattice. The values in r²SCAN and RPBE are single points on those, scaled to each one's own volume. Each supercell's energy follows our DFT code's search for lower electronic states, magnetic ones included. The reference is a perfect supercell of 216 atoms with the same length along the line. Forces are under 0.02 eV/Å, with the atoms over 11 Å across the line from the defect held, on a 1×1×2 k-mesh that is shifted by a quarter step. Half-shifted meshes of 2×2×7 and 3×3×7 in the two cells, run from the same moments with no new search, change PBEsol's binding by +0.09 eV, which is added to each method's value. They also decide between places within 0.08 eV.", "search": "At the core the learned potential PET-MAD made 31 relaxations, from unlike sites and from random leaps. DFT relaxed 5 structures: the lowest of those and some sites picked for their strain or bonding. The perfect crystal was searched likewise, with 1 in DFT.", "known_errors": "This kind of calculation narrowly missed its check against measurements. r²SCAN gave 9 of 13 bindings within a factor of 1.5 (median error 18%), while H in Al, N in Fe, O in Ta and Ag in Al were 36 to 70% too weak. Differences between like cases had 13 of 16 signs right, but a median error of 53%, where 50% was allowed. That covers only the hosts Al, Fe, Ni, Cu, Ag, Ta and W. In a test with embedded-atom potentials, this cell bound a vacancy 1% more strongly in W and 7% more strongly in Fe than a cell over twice as wide. In 5 DFT repeats, a line at least half as long again changed the binding by 0.015 eV (3%) on average. In 11 random cases, a search twice as wide and from another seed changed none by over 0.03 eV (3%). On nine bindings in Al, Cu, Mo and W, eight of them in smaller cells, r²SCAN in VASP differed by 0.012 eV (2%) on average, and by at most 0.035 eV (9%). On 27 in Al, Nb and Ta it differed by 0.029 eV (4%) on average, and most for Fe, whose moments differed too: by 0.12 eV (14%) in Ta, and by 0.23 eV in Nb, where our DFT code found no binding. In 58 tests of r²SCAN, PBEsol and RPBE on small cells, these settings gave forces within 0.5% of those at 600 eV with the default cores.", "doubts": ["Some of these results are doubtful; see the notes after them."], "binding_energy_eV": {"PBEsol": -0.1, "r²SCAN": -0.09, "RPBE": -0.07}, "agreement": "All find repulsion. They span 0.03 eV, or 35% of their mean size.", "by_place": {"about": "PBEsol's binding at each unlike place that it relaxed, on the relaxations' mesh, plus the finer meshes' change of the best place's binding. So the other rows can be 0.1 eV off.", "columns": ["x from the core's middle (Å)", "y", "the clean site's volume (% over the crystal's)", "nearest atoms", "binding (eV)"], "rows": [[-5.3, -2.9, 0.3, "14 Nb at 2.87–3.38 Å", -0.1], [9.7, -9.7, 0.1, "14 Nb at 2.87–3.29 Å", 0.06, "between the dislocations"], [1.5, 8.8, -0.6, "14 Nb at 2.86–3.34 Å", -0.07], [-2.6, 1.8, 0.8, "12 Nb at 2.82–3.24 Å", -0.1], [-1.2, -0.6, 2.8, "12 Nb at 2.83–3.34 Å", -0.15]]}, "structures_in_PBEsol": {"about": "Of the main states. Atoms are given in Å from the guest, with z along the line, and at the core y normal to {110}. The crystal's nearest neighbours are 2.83 Å apart. A Löwdin charge depends on its basis, and suits only a comparison of the two places.", "clean_core": {"atoms_unlike_the_crystal's_by_common_neighbour_analysis_in_2.83_ang_of_line": {"other": 3}}, "at_the_core": {"ang_from_the_core's_middle": 6.0, "clean_site's_Voronoi_volume_percent_over_the_crystal's": 0.3, "nearest_atoms": "14 Nb at 2.87–3.38 Å", "ang_off_its_site": 0.02, "host_atoms_that_moved_over_0.3_bonds": 0, "Lowdin_charge_e": -0.76, "moment_added_to_the_cell_muB": 0.0, "atoms": ["In 0.00 0.00 0.00", "Nb -0.02 -0.01 2.87", "Nb -0.02 0.00 -2.87", "Nb 1.37 -2.39 -0.81", "Nb -1.35 2.41 0.80", "Nb -1.42 -2.34 1.04", "Nb 1.39 2.33 -1.13", "Nb -2.76 0.07 -1.02", "Nb 2.74 -0.06 1.13", "Nb 1.36 2.25 1.72", "Nb 2.67 -0.04 -1.72", "Nb -1.38 -2.26 -1.81", "Nb -2.69 0.06 1.82", "Nb 1.33 -2.32 2.05", "Nb -1.31 2.34 -2.06"]}, "in_the_perfect_crystal": {"nearest_atoms": "14 Nb at 2.88–3.26 Å", "ang_off_its_site": 0.0, "host_atoms_that_moved_over_0.3_bonds": 0, "Lowdin_charge_e": -0.76, "moment_added_to_the_cell_muB": 0.0, "atoms": ["In 0.00 0.00 0.00", "Nb 0.00 0.00 -2.88", "Nb 0.00 0.00 2.88", "Nb -1.37 2.38 0.97", "Nb 1.37 -2.38 -0.97", "Nb -2.75 0.00 -0.97", "Nb 2.75 0.00 0.97", "Nb -1.38 -2.38 0.98", "Nb 1.38 2.38 -0.98", "Nb -2.66 0.00 1.88", "Nb 2.66 0.00 -1.88", "Nb -1.33 -2.31 -1.88", "Nb 1.33 2.31 1.88", "Nb -1.33 2.31 -1.88", "Nb 1.33 -2.31 1.88"]}}, "notes_on_the_results": {"doubts": ["The defect is hardly bound or is repelled, so the value is only that of the best place tried, 6 Å from the core's middle, and would tend to zero farther out."]}, "run_times": ["PBEsol relaxation of the host alone in the dipole's cell, with a search for lower electronic states, in our DFT code (405 atoms): 86 s on one H200.", "a search of a defect's sites and shapes, with the learned potential PET-MAD, 2 runs (216 to 405 atoms): 94 to 116 s each on 16 vCPUs (AMD EPYC).", "PBEsol relaxation of the defect in the dipole's cell, with a search for lower electronic states, in our DFT code, 5 runs (405 atoms): 76 to 79 s each on one H100.", "PBEsol single point of the host alone in the dipole's cell, on a finer mesh, in our DFT code (405 atoms): 27 s on one H200.", "PBEsol single point of the defect in the dipole's cell, on a finer mesh, in our DFT code, 3 runs (405 atoms): 28 s each on one H100.", "r²SCAN single point of the defect in the dipole's cell, with a search for lower electronic states, in our DFT code (405 atoms): 122 s on one H100.", "r²SCAN single point of the host alone in the dipole's cell, with a search for lower electronic states, in our DFT code (405 atoms): 124 s on one H100.", "RPBE single point of the defect in the dipole's cell, with a search for lower electronic states, in our DFT code (405 atoms): 68 s on one H100.", "RPBE single point of the host alone in the dipole's cell, with a search for lower electronic states, in our DFT code (405 atoms): 76 s on one H200.", "PBEsol relaxation of the host alone in the perfect supercell, with a search for lower electronic states, in our DFT code (216 atoms): 707 s on 16 vCPUs (AMD EPYC).", "PBEsol relaxation of the defect in the perfect supercell, with a search for lower electronic states, in our DFT code (216 atoms): 1,381 s on 16 vCPUs (AMD EPYC 9755).", "PBEsol single point of the host alone in the perfect supercell, on a finer mesh, in our DFT code (216 atoms): 22 s on one H200.", "PBEsol single point of the defect in the perfect supercell, on a finer mesh, in our DFT code (216 atoms): 20 s on one H100.", "r²SCAN single point of the defect in the perfect supercell, with a search for lower electronic states, in our DFT code (216 atoms): 41 s on one H100.", "r²SCAN single point of the host alone in the perfect supercell, with a search for lower electronic states, in our DFT code (216 atoms): 1,597 s on 16 vCPUs (AMD EPYC).", "RPBE single point of the defect in the perfect supercell, with a search for lower electronic states, in our DFT code (216 atoms): 25 s on one H100.", "RPBE single point of the host alone in the perfect supercell, with a search for lower electronic states, in our DFT code (216 atoms): 891 s on 16 vCPUs (AMD EPYC)."]}